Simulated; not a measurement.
{"series": "incorporation of an adatom, as the crystal changes (dopant: Zn; its sublattice: cation sites; face: (110); cover: none)", "what_changes": "the crystal", "about": "These values are gathered from the members' own records, and the series may have further members that aren't given here. A pair of members is compared in the methods that have both. The methods disagree on it if two put it in opposite orders, each by more than any stated margin, and it's otherwise too close to tell if one is within that margin. Signs are counted likewise. A percentage is null where the mean size is within the margin. Agreement between methods doesn't show that they're right.", "quantities": [{"quantity": "the incorporation energy, in eV", "methods_and_checks": ["Plane-wave PAW DFT on slabs in the DFT code, with no zero-point terms. A learned potential proposed the structures, r²SCAN+rVV10 converged them, and any other method is a single point on those. This sort of energy hasn't been checked against measurements. RPBE has no dispersion term, so can put a state that dispersion binds, as it does a large adsorbed molecule, far too high. The methods' agreement is therefore also counted without it."], "members": [{"member": "GaAs", "r²SCAN+rVV10": -0.24, "HSE06-D3(BJ)": -0.24, "rev-vdW-DF2": -0.2, "RPBE": -0.19, "ωB97M-V": -0.23}, {"member": "GaSb", "note": "Its own record lists a doubt.", "r²SCAN+rVV10": -0.2, "HSE06-D3(BJ)": -0.2, "rev-vdW-DF2": -0.18, "RPBE": -0.17}, {"member": "InAs", "r²SCAN+rVV10": -0.57, "HSE06-D3(BJ)": -0.52, "rev-vdW-DF2": -0.49, "RPBE": -0.48, "ωB97M-V": -0.44}, {"member": "InP", "r²SCAN+rVV10": -0.73, "HSE06-D3(BJ)": -0.66, "rev-vdW-DF2": -0.65, "RPBE": -0.64, "ωB97M-V": -0.56}], "agreement": {"margin": 0.03, "all methods but RPBE": {"on_each_member's_sign": {"agree": 4, "disagree": 0}, "on_each_pair's_order": {"agree": 5, "disagree": 0, "too_close_to_tell": 1}}, "all methods": {"on_each_member's_sign": {"agree": 4, "disagree": 0}, "on_each_pair's_order": {"agree": 5, "disagree": 0, "too_close_to_tell": 1}}, "HSE06-D3(BJ) against r²SCAN+rVV10": {"on_each_member's_sign": {"agree": 4, "disagree": 0}, "on_each_pair's_order": {"agree": 6, "disagree": 0}, "mean_difference": 0.03, "mean_absolute_difference_as_percent_of_the_mean_size": 6.9, "mean_absolute_difference_in_changes_between_members_as_percent_of_their_mean_size": 13.5}, "rev-vdW-DF2 against r²SCAN+rVV10": {"on_each_member's_sign": {"agree": 4, "disagree": 0}, "on_each_pair's_order": {"agree": 5, "disagree": 0, "too_close_to_tell": 1}, "mean_difference": 0.055, "mean_absolute_difference_as_percent_of_the_mean_size": 12.6, "mean_absolute_difference_in_changes_between_members_as_percent_of_their_mean_size": 11.5}, "ωB97M-V against r²SCAN+rVV10": {"on_each_member's_sign": {"agree": 3, "disagree": 0}, "on_each_pair's_order": {"agree": 3, "disagree": 0}, "mean_difference": 0.103, "mean_absolute_difference_as_percent_of_the_mean_size": 20.1, "mean_absolute_difference_in_changes_between_members_as_percent_of_their_mean_size": 32.7}, "RPBE against r²SCAN+rVV10": {"on_each_member's_sign": {"agree": 4, "disagree": 0}, "on_each_pair's_order": {"agree": 5, "disagree": 0, "too_close_to_tell": 1}, "mean_difference": 0.065, "mean_absolute_difference_as_percent_of_the_mean_size": 14.9, "mean_absolute_difference_in_changes_between_members_as_percent_of_their_mean_size": 11.5}}}]}